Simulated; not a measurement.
{"material": "Pbcn V₂C(110) on Fm-3m Rb₂PtCl₆(110)", "family": "metals on semiconductors and insulators", "design": {"substrate": "Rb2PtCl6", "film": "V2C", "fit": 1}, "method": "One abrupt interface between two stoichiometric slabs in vacuum, at 0 K, with the film strained to the substrate. Indices are on the axes of each space group's standard setting. Each crystal was relaxed beforehand in r²SCAN+rVV10 in VASP. The learned potential PET-MAD ranked its faces and endings, and with D3 chose the arrangement, and but for magnetic metals and some other magnets set the film's thinning and inner displacements and each slab's far face, which DFT holds as they are. r²SCAN+rVV10 in our DFT code (PAW, 480 eV, dipole correction) relaxed up to 6 Å on each side of the interface, and the same atoms of each slab alone, for up to three pairs of endings. The values are those of the pair with the highest work of separation less the cost of its two cuts, which is the potential's less what the bare slabs gain in DFT. Band edges are those of the unstrained bulk crystals in HSE06, plus any spin–orbit shift from r²SCAN in VASP, lined up by the atoms' potentials in each slab's middle, and followed to the interface along any field there.", "check_against_measurements": {"summary": "The barriers were compared with published measurements on 249 pairs, whatever face was measured and with a pair's two barriers related by its measured gap, and were 0.45 eV off for electrons and 0.53 for holes (root mean square), with the largest misses on wide gaps. Their differences between two substrates under one metal beat predicting none, though for electrons only narrowly without the gaps of over 5 eV, but those between two metals on one substrate didn't: they were 0.44 eV off against 0.38, though 70% of those measured at 0.2 eV or more had the right sign. The works were compared with those of 62 pairs, mostly from liquid drops on ceramics or glass and then raised by 28% (the median by which the solid metals' calculated surface energies exceed their liquids' measured surface tensions), and were 0.76 J/m² too high on average, most of all on nitrides, SiC and diamond, and their differences were worse than predicting none (1.04 against 0.54 J/m²). The dipole is unchecked. Where two metals' barriers were calculated to differ by 0.65 eV or more, the measured difference was typically a third of that, so a ranking of metals is the calculation's, and may not hold in real contacts. The 25 electron barriers that were calculated at 0.6 eV or less, with 1.5 eV or more for holes, were 0.5 eV too low on average. About a fifth of the library was added after this comparison: most of its magnets, ordered alloys and semimetals, every crystal of over 24 atoms, and those with Pr, Nd or a noble gas. Eleven electron barriers with those metals, seven of them Cr's, were then 0.77 eV off, or 0.43 without Cr on BN, which was 2.2 eV too low. Three more were stopped unfinished.", "properties": {"electron barrier": {"bar": "missed, with an error in a change of substrate of 0.63 eV, against a bar of 0.40 and 1.31 for predicting no change", "least_change_taken_as_resolved": "0.65 eV"}, "hole barrier": {"bar": "missed, with an error in a change of substrate of 0.80 eV, against a bar of 0.40 and 1.71 for predicting no change", "least_change_taken_as_resolved": "0.8 eV"}}, "failed": {"a barrier's change between two metals on one substrate": "an error of 0.44 eV, against a bar of 0.40 and 0.38 for predicting no change", "work of separation": "an error in a change of 1.04 J/m², against a bar of 0.45 and 0.54 for predicting no change"}}, "known_limit": "Against measurements of liquid metals on crystals with a gap, this method's works of separation did worse than predicting no change. They are those of ideal, clean faces, and can be many times the measured ones, above all on diamond, SiC and nitrides. Our DFT code often warns that a k-mesh, which is shifted off Γ, lacks the crystal's symmetry. For 107 bulk crystals with that warning, the HSE06 gaps were within 0.1 eV of VASP's. Its effect on the slabs is untested.", "warnings": ["Nothing tests how far the two crystals would react in time, or whether this interface could be grown. Other faces, endings or oxygen contents can give very different values."], "caution": "Some of these results are doubtful; see the notes after them.", "substrate": {"formula": "Rb2PtCl6", "space_group": "Fm-3m", "lattice_lengths_A": [9.836, 9.836, 9.836], "face": "(110)", "cells_in_the_ending": 1, "outer_planes_before_relaxing": "Cl₂, Rb₂PtCl₂ at 1.6 Å (the cut goes through a plane of Cl₄, and leaves it partly filled, with Cl₂)", "on_the_relaxed_bare_face": "each element's outermost atom lies at a depth of 0.0 Å for Cl, 1.6 Å for Pt and 1.7 Å for Rb", "hse06_gap_eV": 3.02, "r2scan_rvv10_gap_without_spin_orbit_coupling_eV": 2.03, "spin_orbit_coupling_included": true, "bare_ionisation_energy_eV": 7.94, "bare_electron_affinity_eV": 4.92}, "film": {"formula": "V2C", "space_group": "Pbcn", "lattice_lengths_A": [4.504, 5.737, 4.997], "face": "(110)", "cells_in_the_ending": 1, "outer_planes_before_relaxing": "V₂, V₂ at 0.9 Å, V₂C₂ at 1.7 Å, V₂C₂ at 2.7 Å", "on_the_relaxed_bare_face": "each element's outermost atom lies at a depth of 0.0 Å for V and 1.4 Å for C", "note": "The lattice lengths are the unstrained crystal's, and the bare levels the strained film's.", "bare_work_function_eV": 3.74}, "fit": "2 cells of V₂C(110) on 1 of Rb₂PtCl₆(110), with [1-10] along [1-10], in 68.4 Å² and 150 atoms; the film is strained by −1.6% and −4.7% in the plane and +2.1% along its normal", "values": {"electron_barrier_eV": 0.37, "hole_barrier_eV": 2.64, "work_of_separation_J_per_m2": 2.2, "shortest_distance_across_A": 2.41, "interface_dipole_eV": -1.56}, "standard_errors": {"electron_barrier_eV": 0.2, "hole_barrier_eV": 0.2, "interface_dipole_eV": 0.2}, "definitions": {"electron_barrier_eV": "The substrate's conduction edge less the Fermi level.", "hole_barrier_eV": "The Fermi level less the substrate's valence edge.", "work_of_separation_J_per_m2": "The energy to part the interface into two relaxed slabs, with the film still strained.", "shortest_distance_across_A": "The shortest distance between an atom of the substrate and one of the film.", "interface_dipole_eV": "How far joining raises the film's levels against the substrate's, from where a common vacuum level puts them.", "standard_errors": "Rough allowances for tied endings, a field in a slab, charge in r²SCAN's bands or a semimetal's gap on the k-mesh. They aren't statistical, and leave out the method's own error."}, "search": ["the learned potential PET-MAD, with D3's dispersion, relaxed 30 placings of 3 pairs of endings, and has a work of separation of 2.44 J/m² for this one", "Rb₂PtCl₆ ends, before relaxing and in one cell of its face, in Cl₂, Rb₂PtCl₂ at 1.6 Å (the cut goes through a plane of Cl₄, and leaves it partly filled, with Cl₂)", "V₂C ends, before relaxing and in one cell of its face, in V₂, V₂ at 0.9 Å, V₂C₂ at 1.7 Å, V₂C₂ at 2.7 Å"], "other_endings": ["in the same DFT with V₂C ending in V₂, V₂C₂ at 0.9 Å, V₂C₂ at 1.8 Å, V₂ at 2.7 Å, which ranks 0.08 J/m² behind: electron barrier 0.36 eV, hole barrier 2.65 eV, dipole −2.00 eV and work of separation 1.87 J/m², with a bare work function of 3.29 eV for V₂C and V–Cl nearest across (its joined cell's furthest atom, of Cl, moved 2.57 Å; less sure, for charge in r²SCAN's own bands, a rearranged joined cell and the start of a reaction or of mixing)", "in the same DFT with V₂C ending in V₂C₂, V₂C₂ at 1.0 Å, V₂ at 1.8 Å, V₂ at 2.7 Å, which ranks 1.14 J/m² behind: electron barrier 0.35 eV, hole barrier 2.67 eV, dipole −1.21 eV and work of separation 1.11 J/m², with a bare work function of 4.06 eV for V₂C and V–Cl nearest across (its joined cell's furthest atom, of Cl, moved 1.54 Å; less sure, for charge in r²SCAN's own bands, a rearranged joined cell and the start of a reaction or of mixing)"], "bonding": "shortest distance across 2.41 Å (V–Cl, the film's atom first); contacts within 1.17 times their covalent radii and 0.7 Å of both atoms' shortest: V–Cl 14.6 per nm² at 2.41–2.59 Å", "structure": {"cell_A": [[6.955, 0.0, 0.0], [0.0, 9.836, 0.0], [0.0, 0.0, 50.4]], "symbols": "Cl Cl Rb Rb Pt Cl Cl Cl Cl Cl Cl Rb Rb Pt Cl Cl Cl Cl Cl Cl Rb Rb Pt Cl Cl Cl Cl Cl Cl Rb Rb Pt Cl Cl Cl Cl Cl Cl Rb Rb Pt Cl Cl Cl Cl Cl Cl Rb Rb Pt Cl Cl Cl Cl V V C C C C V V V V V V V V C C C C V V V V V V V V C C C C V V V V V V V V C C C C V V V V V V V V C C C C V V V V V V V V C C C C V V V V V V V V C C C C V V V V V V V V C C C C V V V V V V", "substrate_atoms": 54, "positions_from_the_learned_potential_A": [[1.81, 4.91, 7.33], [5.14, 4.92, 7.32], [0.0, 7.22, 9.06], [0.0, 2.61, 9.06], [3.48, 4.92, 8.95], [3.48, 2.58, 8.96], [3.47, 7.26, 8.95], [5.12, 4.92, 10.63], [1.84, 4.92, 10.63], [5.32, 9.83, 10.74], [1.64, 0.0, 10.74], [3.48, 2.47, 12.43], [3.48, 7.37, 12.43], [0.0, 0.0, 12.41], [0.0, 7.5, 12.43], [0.0, 2.33, 12.43], [1.65, 0.0, 14.07], [5.31, 0.0, 14.07], [1.83, 4.92, 14.25], [5.13, 4.92, 14.25], [0.0, 7.38, 15.9], [0.0, 2.46, 15.9], [3.48, 4.92, 15.9], [3.48, 2.58, 15.9], [3.48, 7.25, 15.9], [5.13, 4.92, 17.55], [1.83, 4.92, 17.55], [5.31, 0.0, 17.73], [1.65, 0.0, 17.73], [3.48, 2.46, 19.38], [3.48, 7.38, 19.38], [0.0, 0.0, 19.38], [0.0, 7.5, 19.38], [0.0, 2.33, 19.38], [1.65, 0.0, 21.02], [5.31, 0.0, 21.02], [1.83, 4.92, 21.2], [5.13, 4.92, 21.2], [6.94, 7.44, 22.65], [0.01, 2.43, 22.69], [3.48, 4.96, 22.85], [3.5, 2.61, 22.9], [3.46, 7.3, 22.73], [5.17, 5.03, 24.56], [1.77, 4.97, 24.53], [5.35, 0.04, 25.27], [1.59, 0.35, 25.16], [3.56, 2.66, 26.09], [3.38, 7.46, 25.79], [0.11, 9.42, 26.76], [2.53, 5.28, 28.23], [5.94, 3.59, 28.24], [1.97, 9.02, 28.22], [5.5, 8.4, 28.24], [6.74, 3.07, 43.0], [3.27, 4.67, 43.0], [5.03, 3.96, 43.08], [1.56, 3.77, 43.08], [3.89, 1.42, 42.25], [0.41, 1.4, 42.26], [2.15, 2.23, 42.07], [5.62, 0.58, 42.06], [4.57, 3.03, 41.33], [1.09, 4.7, 41.33], [6.91, 2.27, 40.39], [3.43, 0.54, 40.39], [2.43, 2.98, 39.54], [5.91, 4.75, 39.54], [0.69, 3.87, 39.5], [4.16, 3.87, 39.5], [6.56, 1.42, 38.58], [3.09, 1.4, 38.58], [4.81, 2.28, 38.54], [1.33, 0.53, 38.54], [0.34, 3.02, 37.69], [3.81, 4.72, 37.69], [2.62, 2.25, 36.8], [6.11, 0.55, 36.8], [5.1, 2.98, 35.95], [1.62, 4.73, 35.95], [3.35, 3.86, 35.89], [6.83, 3.87, 35.89], [2.27, 1.4, 34.98], [5.75, 1.4, 34.98], [0.52, 2.28, 34.94], [4.0, 0.52, 34.94], [3.01, 3.0, 34.1], [6.47, 4.72, 34.1], [5.28, 2.19, 33.15], [1.82, 0.62, 33.14], [0.83, 3.01, 32.31], [4.34, 4.77, 32.33], [6.02, 3.83, 32.35], [2.61, 3.85, 32.35], [4.91, 1.39, 31.18], [1.43, 1.44, 31.15], [3.17, 2.27, 31.31], [6.66, 0.58, 31.4], [5.61, 3.11, 30.55], [2.33, 4.67, 30.56], [0.8, 2.83, 29.79], [4.41, 9.83, 29.82], [6.74, 7.98, 43.0], [3.27, 9.59, 43.0], [5.03, 8.88, 43.08], [1.56, 8.69, 43.08], [3.89, 6.33, 42.25], [0.41, 6.32, 42.26], [2.15, 7.15, 42.07], [5.62, 5.5, 42.06], [4.57, 7.95, 41.33], [1.09, 9.62, 41.33], [6.91, 7.19, 40.39], [3.43, 5.46, 40.39], [2.43, 7.9, 39.54], [5.91, 9.67, 39.54], [0.69, 8.79, 39.5], [4.16, 8.78, 39.5], [6.56, 6.34, 38.58], [3.09, 6.32, 38.58], [4.81, 7.2, 38.54], [1.33, 5.45, 38.54], [0.34, 7.94, 37.69], [3.81, 9.64, 37.69], [2.62, 7.17, 36.8], [6.11, 5.47, 36.8], [5.1, 7.9, 35.95], [1.62, 9.65, 35.95], [3.35, 8.77, 35.89], [6.83, 8.78, 35.89], [2.28, 6.32, 34.99], [5.75, 6.32, 34.98], [0.53, 7.19, 34.96], [4.01, 5.45, 34.96], [3.0, 7.93, 34.1], [6.48, 9.63, 34.1], [5.32, 7.14, 33.16], [1.86, 5.46, 33.2], [0.88, 7.88, 32.36], [4.31, 9.64, 32.3], [6.07, 8.77, 32.35], [2.55, 8.82, 32.33], [5.06, 6.34, 31.22], [1.58, 6.28, 31.41], [3.3, 7.27, 31.3], [6.78, 5.38, 31.35], [5.93, 7.98, 30.56], [2.1, 9.54, 30.53], [1.55, 7.09, 29.64], [4.57, 5.22, 29.69]], "relaxed_positions_A": [[1.81, 4.91, 7.33], [5.14, 4.92, 7.32], [0.0, 7.22, 9.06], [0.0, 2.61, 9.06], [3.48, 4.92, 8.95], [3.48, 2.58, 8.96], [3.47, 7.26, 8.95], [5.12, 4.92, 10.63], [1.84, 4.92, 10.63], [5.32, 9.83, 10.74], [1.64, 0.0, 10.74], [3.48, 2.47, 12.43], [3.48, 7.37, 12.43], [0.0, 0.0, 12.41], [0.0, 7.5, 12.43], [0.0, 2.33, 12.43], [1.65, 0.0, 14.07], [5.31, 0.0, 14.07], [1.83, 4.92, 14.25], [5.13, 4.92, 14.25], [0.0, 7.38, 15.9], [0.0, 2.46, 15.9], [3.48, 4.92, 15.9], [3.48, 2.58, 15.9], [3.48, 7.25, 15.9], [5.13, 4.92, 17.55], [1.83, 4.92, 17.55], [5.31, 0.0, 17.73], [1.65, 0.0, 17.73], [3.48, 2.46, 19.38], [3.48, 7.38, 19.38], [0.0, 0.0, 19.38], [0.0, 7.5, 19.38], [0.0, 2.33, 19.38], [1.65, 0.0, 21.02], [5.31, 0.0, 21.02], [1.83, 4.92, 21.2], [5.13, 4.92, 21.2], [6.95, 7.4, 22.72], [0.01, 2.47, 22.75], [3.48, 4.95, 22.87], [3.5, 2.57, 22.91], [3.47, 7.32, 22.72], [5.19, 5.0, 24.58], [1.78, 4.97, 24.55], [5.41, 0.1, 25.21], [1.68, 0.29, 25.05], [3.53, 2.64, 26.14], [3.47, 7.46, 25.79], [0.19, 9.44, 26.69], [2.64, 5.28, 28.18], [5.94, 3.62, 28.21], [2.02, 8.99, 28.17], [5.57, 8.48, 28.2], [6.72, 3.07, 43.04], [3.24, 4.67, 43.04], [5.01, 3.96, 43.11], [1.53, 3.77, 43.11], [3.87, 1.42, 42.29], [0.39, 1.4, 42.29], [2.12, 2.23, 42.1], [5.6, 0.58, 42.1], [4.55, 3.03, 41.36], [1.07, 4.7, 41.36], [6.89, 2.27, 40.43], [3.41, 0.54, 40.43], [2.41, 2.98, 39.57], [5.88, 4.75, 39.57], [0.66, 3.87, 39.54], [4.14, 3.86, 39.53], [6.54, 1.42, 38.62], [3.06, 1.4, 38.62], [4.79, 2.28, 38.57], [1.31, 0.53, 38.58], [0.32, 3.02, 37.73], [3.79, 4.72, 37.73], [2.6, 2.25, 36.83], [6.09, 0.55, 36.83], [5.08, 2.98, 35.99], [1.6, 4.73, 35.98], [3.33, 3.86, 35.93], [6.8, 3.86, 35.92], [2.25, 1.4, 35.0], [5.73, 1.4, 35.0], [0.5, 2.28, 34.95], [3.98, 0.52, 34.96], [2.99, 3.02, 34.11], [6.47, 4.7, 34.11], [5.23, 2.15, 33.15], [1.77, 0.66, 33.15], [0.81, 3.01, 32.26], [4.32, 4.79, 32.36], [5.99, 3.82, 32.36], [2.59, 3.84, 32.37], [4.88, 1.41, 31.16], [1.38, 1.42, 31.12], [3.13, 2.22, 31.36], [6.61, 0.6, 31.43], [5.53, 3.17, 30.54], [2.41, 4.65, 30.55], [0.77, 2.88, 29.8], [4.38, 9.83, 29.82], [6.72, 7.98, 43.04], [3.24, 9.59, 43.04], [5.01, 8.88, 43.11], [1.53, 8.69, 43.11], [3.87, 6.33, 42.29], [0.39, 6.32, 42.29], [2.12, 7.15, 42.1], [5.6, 5.5, 42.1], [4.55, 7.95, 41.36], [1.07, 9.62, 41.36], [6.89, 7.19, 40.43], [3.41, 5.46, 40.43], [2.41, 7.9, 39.57], [5.88, 9.67, 39.57], [0.66, 8.79, 39.54], [4.14, 8.78, 39.53], [6.54, 6.34, 38.62], [3.06, 6.32, 38.62], [4.79, 7.2, 38.57], [1.31, 5.45, 38.58], [0.32, 7.94, 37.73], [3.79, 9.64, 37.73], [2.6, 7.17, 36.83], [6.09, 5.47, 36.83], [5.08, 7.9, 35.99], [1.6, 9.65, 35.98], [3.33, 8.77, 35.93], [6.8, 8.78, 35.92], [2.28, 6.32, 35.02], [5.75, 6.32, 35.01], [0.52, 7.2, 34.96], [4.01, 5.44, 34.97], [2.98, 7.95, 34.11], [6.46, 9.61, 34.11], [5.29, 7.13, 33.18], [1.85, 5.47, 33.22], [0.85, 7.86, 32.37], [4.28, 9.64, 32.26], [6.05, 8.77, 32.36], [2.51, 8.83, 32.34], [5.06, 6.36, 31.26], [1.57, 6.26, 31.41], [3.28, 7.25, 31.35], [6.77, 5.38, 31.37], [5.93, 8.0, 30.56], [2.04, 9.52, 30.53], [1.65, 7.04, 29.65], [4.67, 5.38, 29.62]], "largest_force_eV_per_A": 0.066}, "notes_on_the_results": {"warnings": ["Rb₂PtCl₆'s bare levels, and so the dipole, are those of its partly filled plane, and may be far from a real surface's. So may the line-up, where the crystals hardly bond.", "The Fermi level has reached r²SCAN's own conduction band, whose carriers hold it back, so the barriers are less sure. The edges are read just behind the relaxed atoms.", "The joined cell has rearranged, moving an atom of Cl in Rb₂PtCl₆ by 3.9 Å, and another search could end elsewhere.", "The crystals have begun to react or mix, and the values include that. These atoms have lost at least half of their shortest bonds to their own crystal, and are bonded to the other: 2 Cl of Rb₂PtCl₆ (from Pt to V)."]}, "run_times": ["structure search with the learned potential PET-MAD and D3 (150 atoms): 559 s on 16 vCPUs (AMD EPYC).", "r²SCAN+rVV10 potentials and edges of a bulk crystal in our DFT code (9 atoms): 17 s on 16 vCPUs (Intel Xeon).", "HSE06 band edges of a bulk crystal in our DFT code (9 atoms): 9 s on 16 vCPUs (AMD EPYC).", "r²SCAN+rVV10 relaxation of a slab in our DFT code, 7 runs (54 to 150 atoms): 71 to 711 s each on 16 vCPUs (Intel Xeon).", "r²SCAN+rVV10 single point of a slab in our DFT code, 3 runs (150 atoms): 245 to 300 s each on 60 vCPUs (Intel Xeon).", "r²SCAN+rVV10 single point of a slab in our DFT code, 4 runs (54 to 96 atoms): 90 to 366 s each on 16 vCPUs (Intel Xeon)."]}